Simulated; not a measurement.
{"reaction": "Si(CH3)3(OCH3) + C6H5OH → Si(CH3)3(OC6H5) + CH3OH", "site": "C6H5OH stands for a phenolic hydroxyl. The surface is an oxidised carbon mask, or a resist.", "what": "Exchange. It breaks Si–O and H–O, and makes Si–O and H–O.", "about": "In area-selective deposition, unwanted growth often starts at a few sites or flaws of the surface that should stay bare. This is one first reaction at such a site, of a precursor, a fragment of one, an inhibitor, a co-reactant or a by-product. The second reactant is a small molecule that stands for one site of a surface, and its other groups only cap the bonds that would go on into the solid. It's free in the gas, so it lacks the solid's stiffness, crowding and neighbouring sites, and a cap that bends round and binds can set a value or a trend. Each molecule is taken as a monomer, though some dimerise, as many of Al's do. The entropies and rates are those of two free molecules, so they don't give a chance of sticking to a surface. The reaction was listed by rule, so the same pair may react faster in another way, and its molecules may never have been made. A complex may be held by a cap, and needn't be the lowest. Formulas show which atoms were joined at the start, and no multiple bonds.", "method": {"program": "PySCF 2.15.1, in Gaussian basis sets with density fitting. Elements beyond Kr have scalar-relativistic core potentials, and lighter ones no relativity.", "search": "The learned potential OrbMol-v2 searched each molecule's shapes, conformers and spins. It sought the path from random guesses with the bonds half made, and by drawing the free molecules together, and followed each saddle down on both sides. Isomers of one complex are taken to interconvert freely.", "structures": "The lowest few forms of each molecule and the lowest path's saddles were relaxed in ωB97X-D3(BJ), in def2-TZVP with def2-SVP on C and H. So were that path's intermediates, and the reactants' complex and the deepest one where the potential binds them by over 34 kJ/mol, in one whole spin. That functional also gave the harmonic vibrations (by finite differences), the dipoles, the Mayer bond orders and the Hirshfeld charges, whose free atoms are spherical, spin-restricted Hartree–Fock ones.", "energies": "Single points on those structures in def2-TZVPD, with no counterpoise correction. ωB97M-V is the main method, and each molecule has the spin that is lowest in it. Open shells are unrestricted, and so is a singlet saddle, pair's complex or molecule with a partly filled d shell, where ωB97X-D3(BJ) finds that lower. Those states were tested for stability only in that functional, from which the others start. The d⁰ molecules of Cr, Ru and Os were tested too, unless a doubt says otherwise, but are taken as open shells only where all four functionals prefer that by 8 kJ/mol or more, since exact exchange favours it. Other singlet molecules are restricted and untested. r²SCAN has no exact exchange, and usually puts barriers too low. Spin–orbit coupling is left out, but for the levels of free O, OH and halogen atoms, which are from separate first-order PBE0 runs in our DFT code.", "thermal_terms": "Ideal gases at 1 bar, of rigid rotors with unscaled harmonic vibrations, each in one conformer. The entropy of modes under about 100 cm⁻¹ is damped by Grimme's formula. All the methods share these terms.", "rates": "Transition-state theory from the free reactants over each saddle, with Eckart's tunnelling. That is in series with their meeting, as hard spheres 5 Å across, and with the products' parting, by detailed balance with such a meeting (or for a single product, with its falling apart at kT/h). They're forward rates, in the limit of high pressure, with any complex in a steady state. An error of 10 kJ/mol changes one eightfold at 300 °C. The shared entropies' error can be tenfold too, and isn't in the spread."}, "known_errors": ["Against measurements on small molecules, ωB97M-V missed three of our five marks. Its reaction enthalpies are off by 7 kJ/mol on average (8%) in 27 cases with no transition metal, which passed, and by 20 (24%) in 14 with one, which missed. Its 16 rates of abstraction are off threefold on average, which passed. Its 12 other rates are off twentyfold, and their changes between like cases by 106%, which missed. The worst are its only two of transition metals: Ti(NMe2)4 with NH3 is ten million times too slow, for no known reason, and Fe(CO)4 with H2, which changes spin, 20,000 times too fast. Its 20 activation energies are off by 7 kJ/mol (42%), which missed. In that order CCSD(T), which lacks that Ti case, is off by 6%, 16%, elevenfold, eightfold and 21%. Four more cases have no calculated rate. Nearly all the rates are of silanes and germanes, and none is of Mo, W, Ru, Rh or Ir, nor of an exchange between centres, a silylation, an addition to an oxo or a transfer of O.", "In 47 random cases with a rate, most of them small, a separate search from other random starts gave one over ten times higher in 1 (2%), by 300,000 times, and over ten times lower in 2.", "DFT refines only the potential's lowest saddle for a stage, unless that fails. ", "No site's model was checked against a measurement on a surface. So a small difference between two sites may be chance."], "molecules": {"Si(CH3)3(OCH3)": {"spin": "singlet", "reacting_bonds": ["Si–O 1.66 Å, order 1.12"], "charges_e": ["Si +0.43"], "dipole_D": 1.14, "symmetry_number": 1}, "C6H5OH": {"spin": "singlet", "reacting_bonds": ["H–O 0.96 Å, order 0.96"], "dipole_D": 1.35, "symmetry_number": 1}, "Si(CH3)3(OC6H5)": {"spin": "singlet", "reacting_bonds": ["Si–O 1.67 Å, order 1.07"], "charges_e": ["Si +0.44"], "dipole_D": 1.3, "symmetry_number": 1}, "CH3OH": {"spin": "singlet", "reacting_bonds": ["H–O 0.96 Å, order 0.98"], "dipole_D": 1.78, "symmetry_number": 1}}, "reaction_enthalpy_at_298_K_kJ_mol": {"ωB97M-V": 0.2, "PW6B95-D3(BJ)": 0.6, "PBE0-D3(BJ)": 0.8, "r²SCAN-D4": 2.9, "range": "2.7 kJ/mol, of values near zero", "signs": "too near zero to tell"}, "of_which_zero_point_kJ_mol": -0.9, "reaction_entropy_at_298_K_J_mol_K": -17.4, "ωB97M-V_reaction_free_energy_at_1_bar_kJ_mol": {"100 °C": 7.1, "200 °C": 9.4, "300 °C": 11.9, "400 °C": 14.4}, "paths": [{"whole_spin": "singlet", "tries": 176, "path": "The lowest found. A lower one may exist.", "stages": [{"saddle_between": "the reactants' complex and the products' complex, by descents on the potential, whose saddle is like this one", "imaginary_mode_cm-1": "205i", "enthalpy_over_the_free_reactants_at_298_K_kJ_mol": {"ωB97M-V": 110.6, "PW6B95-D3(BJ)": 113.9, "PBE0-D3(BJ)": 110.3, "r²SCAN-D4": 109.3, "range": "4.6 kJ/mol, 4% of their mean size", "signs": "agree"}, "of_which_zero_point_kJ_mol": 2.7, "entropy_at_298_K_J_mol_K": -194.0, "parting": ["Si–O 1.92 Å, order 0.62", "H–O 1.46 Å, order 0.20"], "forming": ["Si–O 1.99 Å, order 0.58", "H–O 1.03 Å, order 0.75"], "charge_on_the_first_reactants_atoms_e": 0.11, "structure_Å": "C 0.00 0.00 0.00; H 0.72 -0.43 -0.70; H 0.35 0.99 0.34; H -0.98 0.10 -0.50; O -0.14 -0.90 1.11; Si 1.12 -1.07 2.54; C 1.15 -2.69 3.48; H 0.42 -3.39 3.03; H 0.87 -2.57 4.53; H 2.14 -3.16 3.41; C 2.48 -1.40 1.24; H 2.25 -2.26 0.58; H 2.71 -0.53 0.60; H 3.41 -1.64 1.78; C 1.77 0.50 3.32; H 1.31 1.38 2.82; H 2.86 0.59 3.23; H 1.48 0.57 4.38; O -0.68 -0.63 3.25; H -0.87 -0.67 1.80; C -1.34 -1.19 4.29; C -1.11 -0.75 5.60; H -0.39 0.06 5.77; C -1.79 -1.34 6.67; H -1.60 -0.98 7.69; C -2.71 -2.36 6.45; H -3.24 -2.81 7.29; C -2.95 -2.79 5.14; H -3.68 -3.59 4.96; C -2.27 -2.21 4.07; H -2.45 -2.56 3.05"}], "lowest_complexes_found": [{"what": "the reactants' complex", "enthalpy_over_the_free_reactants_at_298_K_kJ_mol": {"ωB97M-V": -33.8, "PW6B95-D3(BJ)": -31.9, "PBE0-D3(BJ)": -35.5, "r²SCAN-D4": -34.7, "range": "3.6 kJ/mol, 11% of their mean size", "signs": "agree"}, "entropy_at_298_K_J_mol_K": -158.9, "parting": ["Si–O 1.68 Å, order 0.98", "H–O 0.98 Å, order 0.95"], "forming": ["Si–O 3.81 Å, order 0.00", "H–O 1.79 Å, order 0.05"], "charge_on_the_first_reactants_atoms_e": 0.09}]}], "rates": {"°C": [100, 200, 300, 400], "log10_rate_constant_cm3_per_molecule_and_s": {"ωB97M-V": [-32.1, -28.8, -26.6, -25.1], "PW6B95-D3(BJ)": [-32.6, -29.2, -26.9, -25.3], "PBE0-D3(BJ)": [-32.1, -28.8, -26.6, -25.1], "r²SCAN-D4": [-32.0, -28.7, -26.5, -25.0], "range": [0.6, 0.5, 0.4, 0.3]}, "ωB97M-V_log10_chance_per_collision": [-22.6, -19.4, -17.2, -15.7], "ωB97M-V_limited_at_300_°C_by": "a saddle", "ωB97M-V_tunnelling_factor_at_the_highest_saddle": [1.0, 1.0, 1.0, 1.0]}, "run_times": ["search over shapes, conformers and spins, with the learned potential OrbMol-v2, 3 runs (6 to 18 atoms): 12 to 51 s each on 4 vCPUs (AMD EPYC).", "ωB97X-D3(BJ) relaxations and vibrations, and single points in four functionals, in PySCF, 2 runs (18 to 25 atoms): 464 to 2,270 s each on 8 vCPUs (AMD EPYC).", "ωB97X-D3(BJ) relaxations and vibrations, and single points in four functionals, in PySCF, 2 runs (6 to 13 atoms): 31 to 454 s each on 4 vCPUs (AMD EPYC, Intel Xeon).", "search over shapes, conformers and spins, with the learned potential OrbMol-v2 (25 atoms): 60 s on 16 vCPUs (Intel Xeon).", "search for a reaction's path, with the learned potential OrbMol-v2, 2 runs (31 atoms): 1,198 to 1,867 s each on 16 vCPUs (AMD EPYC, Intel Xeon).", "ωB97X-D3(BJ) saddle search and vibrations, and single points in four functionals, in PySCF (31 atoms): 4,205 s on 16 vCPUs (Intel Xeon).", "ωB97X-D3(BJ) relaxation of a complex, its vibrations, and single points in four functionals, in PySCF (31 atoms): 2,546 s on 16 vCPUs (AMD EPYC)."]}